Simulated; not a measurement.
{"formula": "FrOs2O6", "space_group": "Fd-3m", "property": "magnetic ground state among collinear orders", "method": {"name": "r²SCAN", "program": "dft", "known_error": "On oxides and halides that come out as metals without a U in our tests, it told rightly whether a magnet has a net moment or is an antiferromagnet in 25 of 44, and gave moments to 32 of 38 that have no magnetic order."}, "notes": ["The moments are spins alone, and a site's is that within a sphere whose radius is about 0.4 of its atom's shortest bond. That holds only a third to three quarters of a 4d or 5d ion's spin.", "The values with spin–orbit coupling rest on a further run, with no atom moved and the spins started along c. All the others leave it out.", "Rough estimates, from structures that learned potentials relaxed, put some other structures of this formula higher, and DFT didn't calculate them.", "Nearly all the compounds of Fr from which the hull is built are copies of like elements' compounds, so a missing competing phase is likelier than usual.", "Without a U, r²SCAN can turn an insulating oxide or halide with moments into a metal.", "The magnetic orders were compared without spin–orbit coupling, which is strong on Os, and can change which is lowest.", "r²SCAN can give a metal moments that are too large, or that the real one lacks, and can choose the wrong order."], "caution": "Some of these results are doubtful; see the notes after them.", "structure": {"origin_choice": 2, "cell": {"a": 10.179}, "sites": [["Fr", "8a", 0.125, 0.125, 0.125], ["Os", "16d", 0.5, 0.5, 0.5], ["O", "48f", 0.4363, 0.125, 0.125]], "relaxed_in": "r²SCAN", "starting_structure": "a guess, made by putting other elements into another crystal's structure, with its cell estimated from like compounds, by learned potentials and a fit to DFT's volumes"}, "values": {"magnetic_order": "antiferromagnetic", "kind_of_order_is_decided_in_this_method": true, "net_moment_μB_per_formula_unit": 0.0, "site_moments_μB": {"Os": [0.65, -0.65], "O": [0.06, -0.06, 0.0]}, "with_spin_orbit": {"sizes_of_spin_moments_μB": {"Os": 0.58}}, "without_it_on_the_same_k_points": {"sizes_of_spin_moments_μB": {"Os": 0.64}}, "list_of_orders": [{"order": "the ground state's order (spins opposed in 2/3 of the Os–Os pairs at 3.60 Å and 1/3 at 6.23 Å)", "energy_meV_per_magnetic_atom": -32}, {"order": "spins opposed in 2/3 of the Os–Os pairs at 3.60 Å and 2/3 at 6.23 Å", "energy_meV_per_magnetic_atom": -32}, {"order": "spins opposed in 1/3 of the Os–Os pairs at 3.60 Å and 2/3 at 6.23 Å", "energy_meV_per_magnetic_atom": -9.4}, {"order": "no moments", "energy_meV_per_magnetic_atom": 0}]}, "ground_state": {"method": "r²SCAN", "program": "dft", "energy_above_hull_meV_per_atom": 0}, "notes_on_the_results": {"notes": ["By their coarse meshes of k-points, the list's energies can be several meV off.", "Spins are opposed in 2/3 of the Os–Os pairs at 3.60 Å. The spins form (210) layers 1.1 Å apart, two up and two down. The pairs that O bridges at over 140° are Os–O–Os at 3.60 Å (140°), 2/3 opposed.", "This is the lowest state found from seven collinear starts. The list's distances and energies, per Os, are from rougher runs with fewer k-points, on the structure relaxed from parallel spins. With the two compared states relaxed and with the full k-points, this state lies 48 meV per Os below the state without moments. The list leaves out further states, from +0.8 up.", "In its magnetic order, a distortion shifts atoms by up to 0.07 Å, which is averaged out in the structure that is given.", "Spin–orbit coupling takes the ground state's density of states at the Fermi level from 0.27 to 0.34 per eV per atom."]}}